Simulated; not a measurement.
{"title": "Ordered monolayers of R–PO(OH)₂ (R = benzyl) on bare Pt(111)", "method": "Plane-wave PAW DFT in VASP 6.6.1, at 0 K with no vibrations. rev-vdW-DF2 relaxed the structures, and r²SCAN+rVV10, optB88-vdW and BEEF-vdW are single points on those. The three vdW-DFs use VASP's recommended PAW datasets at 500 eV, and r²SCAN+rVV10 harder ones at 600 eV. The single points have real-space projectors, a dipole correction and on a metal a finer mesh of k-points than the relaxations. Smearing is Gaussian, of 0.15 eV on a metal and otherwise 0.03, and energies are extrapolated to none. At each density, rigid molecules with extended chains were packed from random starts, the learned potential PET-MAD-S with D3 relaxed and varied the best of those, and DFT relaxed the lowest few. The free molecule is the lowest of up to four conformers, with its chain extended. A second search on the potential began from the lowest arrangements of the heads and their protons that it had found with ethyl tails. Further searches started with a ring lying flat on the face, and at each density also with an upright molecule beside it. That one had to stay bound to the face.", "known_errors": "This kind of calculation missed our marks against measured monolayers, each of which was compared at its measured density, or else at the one with the lowest energy per molecule. For 33 layers the change of work function was off by 0.5 to 0.6 eV (69 to 87%, by the functional), mostly too negative, which is about as poor as guessing one value. Only 8 of those were measured from a clean face, and there rev-vdW-DF2 was off by 0.4 eV (56%). The tilts of 22 were off by 23° (109%), mostly too large. The thicknesses of 13 were off by 18%, and the densities of 18 by 19%, both mostly too small. The energies are unchecked. A second, harder search of 55 random layers found a packing over 0.1 eV lower for 3 of them, by up to 0.3 eV (16%). It moved their changes of work function, which depend strongly on the packing, by about 0.14 eV (12%) on average, and by up to 1.6 eV. Finer k-points moved 16 layers' energies by at most 0.02 eV (0.3% on average). The layer is a perfect crystal with at most three molecules in its cell, on a flat face. So small a cell can space the heads unevenly, which overstates a layer's crowding. A real layer has disordered chains, domains and pinholes, and may rebuild the face, as thiolates do on Cu, Ag and Au by binding adatoms. The search started from the stated form of the head, with acidic protons free to move, so another form may be lower. No barrier to forming the layer, or to its falling apart, was calculated. The energies leave out the entropy that a gas loses on binding, and any solvent, so they don't by themselves say which density forms. ", "face": {"name": "bare Pt(111)", "made": "The slab was cut from the bulk crystal, with 4 atomic layers. The lowest 2 are held at the bulk's places. It keeps the lattice constants of r²SCAN+rVV10, and was relaxed again in each layer's own cell."}, "molecule": {"formula": "C₇H₉O₃P", "smiles": "OP(=O)(O)Cc1ccccc1", "R": "benzyl"}, "equation": "R–PO(OH)₂ → RPO₃H* + ½ H₂", "notation": "* marks what is on the face, and a negative energy is downhill from the clean face and the gas. A tilt is from the face's normal, and the thickness runs from the clean face's highest atom to each molecule's highest, both other than H, and is averaged over the cell's molecules. The change of work function is that of the vacuum level over the face, against that under the slab.", "layers": [{"molecules_per_nm²": 5.0, "area_per_molecule_Å²": 20.0, "molecules_in_the_cell": 2, "k_points": "5×9", "energy_of_the_equation_per_molecule_eV": {"rev-vdW-DF2": -0.91, "r²SCAN+rVV10": -1.15, "optB88-vdW": -1.17, "BEEF-vdW": -0.11}, "energy_per_area_in_rev-vdW-DF2_eV_per_nm²": -4.5, "change_of_work_function_eV": {"rev-vdW-DF2": -1.92, "r²SCAN+rVV10": -1.87, "optB88-vdW": -1.87, "BEEF-vdW": -1.73}, "work_function_of_the_clean_slab_eV": {"rev-vdW-DF2": 5.97, "r²SCAN+rVV10": 5.83, "optB88-vdW": 5.98, "BEEF-vdW": 5.91}, "tilt_of_each_tail_degrees": [23, 29], "thickness_Å": 8.4, "each_molecule's_bonds_to_the_face_Å": ["O–Pt 2.13, O–Pt 2.25", "O–Pt 2.09, O–Pt 2.16"], "packings_relaxed_with_the_potential": 236, "DFT's_other_packings_above_it_eV_per_molecule": [0.01, 0.03, 0.04, 0.05]}, {"molecules_per_nm²": 4.28, "area_per_molecule_Å²": 23.4, "molecules_in_the_cell": 2, "k_points": "4×9", "energy_of_the_equation_per_molecule_eV": {"rev-vdW-DF2": -1.08, "r²SCAN+rVV10": -1.33, "optB88-vdW": -1.34, "BEEF-vdW": -0.33}, "energy_per_area_in_rev-vdW-DF2_eV_per_nm²": -4.6, "change_of_work_function_eV": {"rev-vdW-DF2": -1.84, "r²SCAN+rVV10": -1.78, "optB88-vdW": -1.78, "BEEF-vdW": -1.65}, "work_function_of_the_clean_slab_eV": {"rev-vdW-DF2": 5.99, "r²SCAN+rVV10": 5.84, "optB88-vdW": 5.99, "BEEF-vdW": 5.92}, "tilt_of_each_tail_degrees": [58, 42], "thickness_Å": 7.6, "each_molecule's_bonds_to_the_face_Å": ["O–Pt 2.10, O–Pt 2.18", "O–Pt 2.18, O–Pt 2.21"], "packings_relaxed_with_the_potential": 236, "DFT's_other_packings_above_it_eV_per_molecule": [0.05, 0.21]}, {"molecules_per_nm²": 3.75, "area_per_molecule_Å²": 26.7, "molecules_in_the_cell": 1, "k_points": "8×9", "energy_of_the_equation_per_molecule_eV": {"rev-vdW-DF2": -1.2, "r²SCAN+rVV10": -1.49, "optB88-vdW": -1.51, "BEEF-vdW": -0.55}, "energy_per_area_in_rev-vdW-DF2_eV_per_nm²": -4.5, "change_of_work_function_eV": {"rev-vdW-DF2": -2.0, "r²SCAN+rVV10": -1.95, "optB88-vdW": -1.96, "BEEF-vdW": -1.79}, "work_function_of_the_clean_slab_eV": {"rev-vdW-DF2": 5.99, "r²SCAN+rVV10": 5.85, "optB88-vdW": 6.0, "BEEF-vdW": 5.92}, "tilt_of_each_tail_degrees": [64], "thickness_Å": 7.2, "each_molecule's_bonds_to_the_face_Å": ["O–Pt 2.18, O–Pt 2.28"], "packings_relaxed_with_the_potential": 239, "DFT's_other_packings_above_it_eV_per_molecule": [0.02], "notes_on_the_results": {"doubts": ["One of the face's Pt has moved by 0.9 Å under the layer, and the values include that change of the face."]}}], "between_the_densities": {"molecules_per_nm²_with_the_lowest_energy_per_molecule": {"rev-vdW-DF2": 3.75, "r²SCAN+rVV10": 3.75, "optB88-vdW": 3.75, "BEEF-vdW": 3.75}, "one_density_is_within_0.05_eV_of_the_lowest_in_every_method": true, "energy_of_each_added_molecule_eV": {"from 3.75 to 4.28 per nm²": {"rev-vdW-DF2": -0.3, "r²SCAN+rVV10": -0.3, "optB88-vdW": -0.1, "BEEF-vdW": 1.2}, "from 4.28 to 5.00 per nm²": {"rev-vdW-DF2": 0.2, "r²SCAN+rVV10": 0.0, "optB88-vdW": -0.2, "BEEF-vdW": 1.2}}, "note": "An added molecule's energy is a small difference between two layers, which magnifies their errors several times."}, "structure_of_one_layer": {"molecules_per_nm²": 4.28, "cell_Å": [[-9.715, -2.404, 0.0], [0.0, -4.807, 0.0], [0.0, 0.0, 36.0]], "atoms_Å": ["Pt -2.78 -3.21 1.00 held", "Pt -1.39 -4.01 3.27 held", "Pt -0.01 -0.02 5.60", "Pt -8.25 -3.25 7.91", "Pt 0.00 -3.21 1.00 held", "Pt -8.33 -6.41 3.27 held", "Pt -6.95 -2.42 5.52", "Pt -5.53 -3.24 7.79", "Pt -1.39 -0.80 1.00 held", "Pt 0.00 -1.60 3.27 held", "Pt -8.34 -4.80 5.58", "Pt -6.89 -5.65 7.80", "Pt -6.94 -5.61 1.00 held", "Pt -5.55 -1.60 3.27 held", "Pt -4.15 -2.40 5.53", "Pt -2.78 -3.25 7.78", "Pt -8.33 -3.21 1.00 held", "Pt -6.94 -4.01 3.27 held", "Pt -5.54 -4.82 5.51", "Pt -4.17 -5.65 7.84", "Pt -5.55 -3.21 1.00 held", "Pt -4.16 -4.01 3.27 held", "Pt -2.76 -4.83 5.53", "Pt -1.37 -0.86 7.90", "Pt -4.16 -5.61 1.00 held", "Pt -2.78 -1.60 3.27 held", "Pt -1.36 -2.42 5.56", "Pt 0.03 -3.26 7.90", "O -13.90 -3.13 9.94", "P -12.56 -2.83 10.63", "O -12.30 -1.25 10.66", "O -11.30 -3.50 10.06", "C -12.85 -3.34 12.34", "C -13.71 -2.38 13.14", "C -14.66 -1.54 12.54", "C -15.33 -0.58 13.29", "C -15.13 -0.47 14.67", "C -14.24 -1.35 15.29", "C -13.53 -2.28 14.53", "H -11.33 -5.83 10.48", "H -11.88 -3.49 12.85", "H -13.31 -4.34 12.27", "H -14.84 -1.59 11.46", "H -15.98 0.13 12.77", "H -15.65 0.29 15.25", "H -14.07 -1.29 16.37", "H -12.79 -2.92 15.01", "O -8.07 -3.05 10.10", "P -8.55 -1.74 10.77", "O -9.72 -1.02 10.08", "O -7.35 -0.72 10.90", "C -9.03 -2.25 12.44", "C -9.25 -1.19 13.48", "C -10.55 -0.90 13.92", "C -10.77 -0.04 15.00", "C -9.70 0.58 15.64", "C -8.40 0.33 15.18", "C -8.18 -0.54 14.11", "H -7.59 0.23 10.65", "H -8.25 -2.96 12.76", "H -9.94 -2.86 12.29", "H -11.40 -1.37 13.43", "H -11.79 0.11 15.35", "H -9.87 1.25 16.48", "H -7.55 0.82 15.66", "H -7.15 -0.70 13.77"]}, "run_times": ["rev-vdW-DF2 relaxation of a molecule in VASP, with the learned potential PET-MAD-S choosing the steps, 4 runs (20 atoms): 367 to 584 s each on 32 vCPUs (AMD EPYC).", "single points of a molecule in VASP, in rev-vdW-DF2, optB88-vdW, BEEF-vdW (20 atoms): 721 s on 32 vCPUs (AMD EPYC).", "single points of a molecule in VASP, in r²SCAN+rVV10 (20 atoms): 303 s on 32 vCPUs (AMD EPYC).", "rev-vdW-DF2 relaxation of a molecule in VASP, with the learned potential PET-MAD-S choosing the steps (2 atoms): 160 s on 8 vCPUs (AMD EPYC).", "single points of a molecule in VASP, in rev-vdW-DF2, optB88-vdW, BEEF-vdW (2 atoms): 206 s on 8 vCPUs (AMD EPYC).", "single points of a molecule in VASP, in r²SCAN+rVV10 (2 atoms): 183 s on 8 vCPUs (AMD EPYC).", "search over packings with the learned potential PET-MAD-S and D3, 15 runs (48 to 70 atoms): 216 to 739 s each on 32 vCPUs (AMD EPYC, Intel Xeon).", "rev-vdW-DF2 relaxation in VASP, with the learned potential PET-MAD-S choosing the steps, 8 runs (62 to 66 atoms): 952 to 3,449 s each on 32 vCPUs (AMD EPYC, Intel Xeon).", "rev-vdW-DF2 relaxation in VASP, with the learned potential PET-MAD-S choosing the steps, 11 runs (16 to 35 atoms): 742 to 3,145 s each on 16 vCPUs (AMD EPYC, Intel Xeon).", "single points in VASP, in rev-vdW-DF2, optB88-vdW, BEEF-vdW, 3 runs (62 to 66 atoms): 2,001 to 2,240 s each on 32 vCPUs (AMD EPYC).", "single points in VASP, in rev-vdW-DF2, optB88-vdW, BEEF-vdW, 5 runs (16 to 35 atoms): 1,540 to 2,305 s each on 16 vCPUs (AMD EPYC, Intel Xeon).", "single points in VASP, in r²SCAN+rVV10, 6 runs (16 to 66 atoms): 1,863 to 7,179 s each on 32 vCPUs (AMD EPYC, Intel Xeon).", "single points in VASP, in rev-vdW-DF2, with spin, 2 runs (62 to 66 atoms): 1,033 to 2,215 s each on 32 vCPUs (AMD EPYC, Intel Xeon).", "search over packings with the learned potential PET-MAD-S and D3, 7 runs (28 to 35 atoms): 154 to 308 s each on 16 vCPUs (AMD EPYC, Intel Xeon).", "single points in VASP, in rev-vdW-DF2, with spin (35 atoms): 533 s on 16 vCPUs (Intel Xeon)."]}